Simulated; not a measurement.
{"material": "R-3 La₄Ti₃O₁₂(10-14) on F-43m AlAs(100)", "family": "junctions of semiconductors and insulators", "design": {"substrate": "AlAs", "film": "La4Ti3O12", "fit": 1}, "method": "One abrupt interface between two stoichiometric slabs in vacuum, at 0 K, with the film strained to the substrate. Indices are on the axes of each space group's standard setting. Each crystal was relaxed beforehand in r²SCAN+rVV10 in VASP. The learned potential PET-MAD ranked its faces and endings, and with D3 chose the arrangement, and but for magnetic metals and some other magnets set the film's thinning and inner displacements and each slab's far face, which DFT holds as they are. r²SCAN+rVV10 in our DFT code (PAW, 480 eV, dipole correction) relaxed up to 6 Å on each side of the interface, and the same atoms of each slab alone, for up to three pairs of endings. The values are those of the pair with the highest work of separation less the cost of its two cuts, which is the potential's less what the bare slabs gain in DFT. Band edges are those of the unstrained bulk crystals in HSE06, plus any spin–orbit shift from r²SCAN in VASP, lined up by the atoms' potentials in each slab's middle, and followed to the interface along any field there.", "check_against_measurements": {"summary": "The valence offsets were compared with published measurements on 103 pairs, whatever face was measured, and the conduction offsets on 40, many of them derived from measured gaps. They were 0.91 and 0.93 eV off (root mean square). Half of the valence offsets were within 0.38 eV, but 19 missed by over 1 eV, and the worst by 3.9 eV. Sorted afterwards, those with a face that is said to be made neutral by a partly filled plane, or with a warning of a field, did no better than predicting no change, and those with a gap of over 6 eV were about 1.2 eV off. The work and the dipole are unchecked. About a fifth of the library was added after this comparison: most of its magnets, ordered alloys and semimetals, every crystal of over 24 atoms, and those with Pr, Nd or a noble gas.", "properties": {"valence offset": {"bar": "missed, with a mean error in a change of 0.92 eV, against a bar of 0.35 and 1.76 for predicting no change", "least_change_taken_as_resolved": "0.95 eV"}, "conduction offset": {"bar": "missed, with a mean error in a change of 0.70 eV, against a bar of 0.35 and 1.42 for predicting no change", "least_change_taken_as_resolved": "0.95 eV"}}}, "known_limit": "Our DFT code often warns that a k-mesh, which is shifted off Γ, lacks the crystal's symmetry. For 107 bulk crystals with that warning, the HSE06 gaps were within 0.1 eV of VASP's. Its effect on the slabs is untested.", "warnings": ["Nothing tests how far the two crystals would react in time, or whether this interface could be grown. Other faces, endings or oxygen contents can give very different values."], "caution": "Some of these results are doubtful; see the notes after them.", "substrate": {"formula": "AlAs", "space_group": "F-43m", "lattice_lengths_A": [5.667, 5.667, 5.667], "face": "(100)", "cells_in_the_ending": 2, "outer_planes_before_relaxing": "Al, As₂ at 1.4 Å, Al₂ at 2.8 Å", "on_the_relaxed_bare_face": "each element's outermost atom lies at a depth of 0.0 Å for As and 0.1 Å for Al", "hse06_gap_eV": 1.98, "r2scan_rvv10_gap_without_spin_orbit_coupling_eV": 1.76, "spin_orbit_coupling_included": true, "bare_ionisation_energy_eV": 5.73, "bare_electron_affinity_eV": 3.75}, "film": {"formula": "La4Ti3O12", "space_group": "R-3", "lattice_lengths_A": [5.55, 5.55, 26.082], "face": "(10-14)", "cells_in_the_ending": 1, "outer_planes_before_relaxing": "LaO, O at 0.6 Å, TiO at 1.0 Å, LaO at 1.5 Å (the cut goes through a plane of La₂O₃, and leaves it partly filled, with LaO)", "on_the_relaxed_bare_face": "each element's outermost atom lies at a depth of 0.0 Å for O, 0.8 Å for La and 1.4 Å for Ti", "note": "The lattice lengths are the unstrained crystal's, and the bare levels the strained film's.", "hse06_gap_eV": 4.5, "r2scan_rvv10_gap_without_spin_orbit_coupling_eV": 3.38, "spin_orbit_coupling_included": true, "bare_ionisation_energy_eV": 6.47, "bare_electron_affinity_eV": 1.97}, "fit": "1 cell of La₄Ti₃O₁₂(10-14) on 4 of AlAs(100), with [1-210] along [001], in 64.2 Å² and 151 atoms; the film is strained by +4.9% and +2.1% in the plane and −2.2% along its normal", "values": {"valence_offset_eV": -3.41, "conduction_offset_eV": -0.89, "work_of_separation_J_per_m2": 1.95, "shortest_distance_across_A": 1.73, "interface_dipole_eV": -2.68, "alignment": "staggered (type II), with the lower conduction edge in La₄Ti₃O₁₂ and the higher valence edge in AlAs"}, "standard_errors": {}, "definitions": {"valence_offset_eV": "The film's valence edge less the substrate's.", "conduction_offset_eV": "The film's conduction edge less the substrate's.", "work_of_separation_J_per_m2": "The energy to part the interface into two relaxed slabs, with the film still strained.", "shortest_distance_across_A": "The shortest distance between an atom of the substrate and one of the film.", "interface_dipole_eV": "How far joining raises the film's levels against the substrate's, from where a common vacuum level puts them."}, "search": ["the learned potential PET-MAD, with D3's dispersion, relaxed 64 placings of 4 pairs of endings, and has a work of separation of 2.01 J/m² for this one", "AlAs(100) is made neutral by a partly filled outer plane, and ends, before relaxing and in 2 cells of its face, in Al, As₂ at 1.4 Å, Al₂ at 2.8 Å", "La₄Ti₃O₁₂ ends, before relaxing and in one cell of its face, in LaO, O at 0.6 Å, TiO at 1.0 Å, LaO at 1.5 Å (the cut goes through a plane of La₂O₃, and leaves it partly filled, with LaO)"], "other_endings": ["in the same DFT with La₄Ti₃O₁₂ ending in O, LaO at 0.5 Å, TiO at 1.2 Å, LaO at 1.7 Å (the cut goes through a plane of La₂O₂, and leaves it partly filled, with LaO), which ranks 0.50 J/m² behind: valence offset −3.09 eV, conduction offset −0.58 eV, dipole −1.98 eV and work of separation 1.32 J/m², with a bare ionisation energy of 6.85 eV for La₄Ti₃O₁₂ and O–Al nearest across (its joined cell's furthest atom, of Al, moved 1.03 Å; less sure, for a rearranged bare slab)", "in the same DFT with AlAs ending in As, Al₂ at 1.4 Å, As₂ at 2.8 Å and La₄Ti₃O₁₂ ending in O, LaO at 0.5 Å, TiO at 1.2 Å, LaO at 1.7 Å (the cut goes through a plane of La₂O₂, and leaves it partly filled, with LaO), which ranks 0.79 J/m² behind: valence offset −1.86 eV, conduction offset +0.66 eV, dipole −1.67 eV and work of separation 1.33 J/m², with a bare ionisation energy of 6.66 eV for AlAs, a bare ionisation energy of 6.85 eV for La₄Ti₃O₁₂ and O–Al nearest across (its joined cell's furthest atom, of O, moved 0.68 Å; less sure, for states deep in a bare slab's gap)"], "bonding": "shortest distance across 1.73 Å (O–Al, the film's atom first); contacts within 1.17 times their covalent radii and 0.7 Å of both atoms' shortest: O–Al 4.7 per nm² at 1.73–1.85 Å, Ti–As 1.6 per nm² at 2.79 Å, La–As 4.7 per nm² at 2.91–3.38 Å", "structure": {"cell_A": [[4.007, 4.007, 0.0], [-8.015, 8.015, 0.0], [0.0, 0.0, 51.84]], "symbols": "Al As As Al Al As As Al Al As As Al Al As As Al Al As As Al Al As As Al Al As As Al Al As As Al Al As As Al Al As As Al Al As As Al Al As As Al Al As As Al Al As As Al La O O Ti O O La O O Ti O O La O O Ti O La O O La O Ti O O La O O Ti O O La O O Ti O La O O La O Ti O O La O O Ti O O La O O Ti O La O O La O Ti O O La O O Ti O O La O O Ti O La O O La O Ti O O La O O Ti O O La O O Ti O O La", "substrate_atoms": 56, "positions_from_the_learned_potential_A": [[-2.0, 6.01, 6.93], [-2.0, 3.73, 6.75], [2.0, 4.29, 6.75], [0.0, 8.01, 8.22], [-0.0, 4.0, 8.22], [-0.02, 6.01, 9.67], [0.01, 2.0, 9.67], [-2.0, 6.01, 11.08], [2.0, 6.01, 11.08], [-2.0, 4.01, 12.5], [2.0, 4.01, 12.5], [-0.0, 0.0, 13.92], [0.0, 4.01, 13.92], [-0.0, 6.01, 15.34], [0.0, 2.0, 15.34], [-2.0, 6.01, 16.75], [-2.0, 2.0, 16.75], [-2.0, 4.01, 18.17], [2.0, 4.01, 18.17], [4.0, 4.01, 19.57], [0.0, 4.05, 19.59], [0.01, 6.05, 21.02], [-0.06, 2.02, 20.94], [1.97, 2.0, 22.25], [-2.01, 2.12, 22.47], [-2.09, 4.02, 24.07], [2.04, 3.99, 23.58], [0.15, 3.83, 25.04], [2.01, 2.01, 6.93], [-6.01, 7.74, 6.75], [-2.0, 8.3, 6.75], [-4.01, 12.02, 8.22], [-4.01, 8.01, 8.22], [-4.02, 10.02, 9.67], [-3.99, 6.01, 9.67], [-6.01, 10.02, 11.08], [-6.01, 6.01, 11.08], [-6.01, 8.01, 12.5], [-2.0, 8.01, 12.5], [-4.01, 4.01, 13.92], [-4.01, 8.01, 13.92], [-4.01, 10.02, 15.34], [-4.01, 6.01, 15.34], [-6.01, 10.02, 16.75], [-6.01, 6.01, 16.75], [-6.01, 8.01, 18.17], [-2.0, 8.01, 18.17], [-4.01, 4.02, 19.6], [-4.0, 7.95, 19.58], [-4.0, 9.98, 20.92], [-3.96, 5.99, 21.07], [-1.91, 5.93, 22.55], [-2.05, 9.95, 22.37], [-6.18, 8.03, 23.67], [-1.85, 8.02, 23.95], [-4.08, 7.43, 24.46], [-0.56, 7.83, 44.4], [-3.17, 10.1, 45.09], [-0.06, 5.57, 44.04], [-3.74, 11.07, 43.84], [-2.25, 3.43, 43.92], [2.99, 4.66, 43.7], [0.9, 2.28, 43.11], [-6.42, 7.97, 42.96], [-4.17, 5.43, 42.96], [1.49, 5.83, 43.01], [-4.65, 10.07, 42.55], [-2.23, 7.64, 42.75], [-1.66, 5.04, 42.18], [0.13, 6.88, 41.84], [0.86, 4.24, 41.8], [-1.06, 8.51, 41.48], [-1.26, 2.58, 41.5], [-4.46, 7.78, 41.58], [1.14, 1.67, 40.9], [-2.02, 10.02, 40.88], [-4.18, 11.52, 40.63], [-3.46, 5.2, 40.48], [0.32, 3.1, 40.12], [-1.78, 7.45, 40.02], [-0.92, 4.79, 39.58], [1.0, 6.44, 39.6], [1.71, 3.97, 39.24], [-4.43, 9.59, 39.29], [-2.5, 5.9, 38.99], [-0.57, 2.22, 38.7], [-6.72, 7.84, 38.75], [-1.91, 9.33, 38.43], [-4.07, 7.01, 38.47], [-3.29, 4.41, 37.95], [-5.31, 8.71, 37.85], [-1.51, 6.65, 37.48], [3.31, 4.09, 37.25], [1.04, 5.79, 37.17], [1.86, 2.12, 37.04], [-0.41, 3.82, 36.96], [-3.6, 9.28, 36.73], [0.19, 7.21, 36.35], [-5.83, 7.51, 36.26], [-1.05, 8.92, 35.75], [-3.22, 6.6, 35.77], [-2.41, 4.08, 35.45], [-0.54, 1.69, 35.51], [-2.61, 10.02, 35.21], [-0.68, 6.34, 34.92], [1.18, 3.94, 34.97], [-6.03, 9.44, 34.65], [-4.18, 11.12, 34.68], [-3.4, 8.53, 34.16], [2.59, 4.82, 34.07], [-5.63, 6.77, 33.69], [-0.81, 4.21, 33.46], [-3.08, 5.9, 33.38], [1.74, 6.24, 33.26], [-0.52, 7.94, 33.17], [0.29, 1.37, 32.95], [-3.93, 7.32, 32.57], [2.07, 3.62, 32.48], [-5.17, 9.03, 31.96], [-3.33, 10.72, 31.98], [-2.52, 8.2, 31.67], [-0.65, 5.81, 31.72], [1.28, 2.12, 31.42], [-4.79, 6.5, 31.08], [-2.9, 4.05, 31.07], [1.95, 5.51, 30.94], [-0.3, 3.27, 30.86], [0.43, 0.69, 30.38], [-1.49, 4.92, 30.27], [2.25, 2.98, 29.97], [-1.01, 8.41, 29.81], [-3.2, 9.99, 29.62], [-2.28, 6.31, 29.38], [-4.64, 8.08, 28.97], [0.27, 5.56, 29.14], [-4.1, 11.4, 28.89], [-1.84, 3.74, 28.37], [2.71, 5.15, 28.12], [0.58, 2.81, 28.19], [-6.76, 8.26, 27.87], [-4.7, 5.89, 28.04], [1.19, 6.16, 27.72], [-4.93, 10.54, 27.5], [-2.8, 8.2, 27.26], [-2.17, 5.75, 26.99], [-0.24, 7.46, 27.07], [0.42, 4.92, 26.48], [-1.26, 8.89, 26.58], [0.15, 2.32, 25.94], [-4.17, 6.11, 25.57], [3.84, 4.12, 25.89]], "relaxed_positions_A": [[-2.0, 6.01, 6.93], [-2.0, 3.73, 6.75], [2.0, 4.29, 6.75], [0.0, 8.01, 8.22], [-0.0, 4.0, 8.22], [-0.02, 6.01, 9.67], [0.01, 2.0, 9.67], [-2.0, 6.01, 11.08], [2.0, 6.01, 11.08], [-2.0, 4.01, 12.5], [2.0, 4.01, 12.5], [0.0, 0.0, 13.92], [0.0, 4.01, 13.92], [0.0, 6.01, 15.34], [0.0, 2.0, 15.34], [-2.0, 6.01, 16.75], [-2.0, 2.0, 16.75], [-2.0, 4.01, 18.17], [2.0, 4.01, 18.17], [4.0, 4.02, 19.57], [0.0, 4.05, 19.59], [0.01, 6.05, 21.04], [-0.06, 2.02, 20.95], [1.99, 2.02, 22.25], [-2.0, 2.13, 22.49], [-2.09, 4.03, 24.09], [2.02, 3.99, 23.61], [0.13, 3.82, 25.06], [2.01, 2.01, 6.93], [-6.01, 7.74, 6.75], [-2.0, 8.3, 6.75], [-4.01, 12.02, 8.22], [-4.01, 8.01, 8.22], [-4.02, 10.02, 9.67], [-3.99, 6.01, 9.67], [-6.01, 10.02, 11.08], [-6.01, 6.01, 11.08], [-6.01, 8.01, 12.5], [-2.0, 8.01, 12.5], [-4.01, 4.01, 13.92], [-4.01, 8.01, 13.92], [-4.01, 10.02, 15.34], [-4.01, 6.01, 15.34], [-6.01, 10.02, 16.75], [-6.01, 6.01, 16.75], [-6.01, 8.01, 18.17], [-2.0, 8.01, 18.17], [-4.01, 4.02, 19.6], [-4.0, 7.96, 19.58], [-3.99, 9.99, 20.92], [-3.94, 5.99, 21.07], [-1.92, 5.92, 22.56], [-2.03, 9.95, 22.37], [-6.16, 8.04, 23.65], [-1.86, 8.04, 23.98], [-4.08, 7.43, 24.5], [-0.58, 7.81, 44.43], [-3.18, 10.08, 45.11], [-0.08, 5.55, 44.06], [-3.76, 11.05, 43.86], [-2.27, 3.41, 43.94], [2.97, 4.64, 43.73], [0.88, 2.26, 43.13], [-6.44, 7.95, 42.98], [-4.19, 5.41, 42.98], [1.48, 5.81, 43.03], [-4.66, 10.05, 42.57], [-2.24, 7.62, 42.77], [-1.67, 5.02, 42.2], [0.11, 6.86, 41.86], [0.84, 4.22, 41.82], [-1.08, 8.49, 41.5], [-1.27, 2.56, 41.52], [-4.48, 7.76, 41.6], [1.13, 1.65, 40.92], [-2.03, 10.0, 40.9], [-4.2, 11.5, 40.65], [-3.48, 5.18, 40.5], [0.31, 3.08, 40.15], [-1.79, 7.43, 40.04], [-0.93, 4.77, 39.61], [0.98, 6.42, 39.62], [1.7, 3.95, 39.26], [-4.45, 9.57, 39.32], [-2.52, 5.88, 39.02], [-0.59, 2.2, 38.72], [-6.73, 7.82, 38.78], [-1.92, 9.31, 38.45], [-4.08, 6.99, 38.49], [-3.3, 4.39, 37.97], [-5.32, 8.69, 37.87], [-1.53, 6.63, 37.5], [3.29, 4.07, 37.27], [1.03, 5.77, 37.19], [1.84, 2.1, 37.06], [-0.42, 3.8, 36.98], [-3.62, 9.26, 36.75], [0.18, 7.19, 36.38], [-5.85, 7.49, 36.29], [-1.06, 8.9, 35.77], [-3.23, 6.58, 35.79], [-2.42, 4.06, 35.47], [-0.55, 1.67, 35.53], [-2.63, 10.0, 35.23], [-0.7, 6.32, 34.94], [1.17, 3.92, 34.99], [-6.04, 9.42, 34.67], [-4.19, 11.1, 34.7], [-3.41, 8.51, 34.18], [2.58, 4.8, 34.09], [-5.65, 6.75, 33.71], [-0.83, 4.19, 33.48], [-3.09, 5.88, 33.4], [1.73, 6.22, 33.28], [-0.54, 7.92, 33.19], [0.28, 1.35, 32.97], [-3.94, 7.3, 32.59], [2.06, 3.6, 32.5], [-5.18, 9.01, 31.98], [-3.34, 10.7, 32.01], [-2.53, 8.18, 31.69], [-0.66, 5.79, 31.75], [1.26, 2.1, 31.45], [-4.81, 6.48, 31.13], [-2.93, 4.04, 31.1], [1.94, 5.49, 30.93], [-0.31, 3.24, 30.89], [0.43, 0.66, 30.43], [-1.51, 4.91, 30.29], [2.24, 2.93, 29.99], [-1.02, 8.4, 29.79], [-3.21, 9.98, 29.64], [-2.3, 6.31, 29.42], [-4.66, 8.08, 29.0], [0.23, 5.56, 29.18], [-4.11, 11.4, 28.91], [-1.87, 3.75, 28.42], [2.68, 5.15, 28.26], [0.56, 2.81, 28.21], [-6.78, 8.28, 27.91], [-4.7, 5.9, 28.04], [1.18, 6.14, 27.76], [-4.95, 10.56, 27.51], [-2.8, 8.2, 27.31], [-2.19, 5.74, 27.01], [-0.25, 7.45, 27.1], [0.43, 4.89, 26.53], [-1.27, 8.86, 26.58], [0.05, 2.31, 25.98], [-4.17, 6.11, 25.6], [3.88, 4.08, 25.85]], "largest_force_eV_per_A": 0.066}, "notes_on_the_results": {"warnings": ["AlAs's bare levels, and so the dipole, are those of its partly filled plane, and may be far from a real surface's. So may the line-up, where the crystals hardly bond.", "In the slab of La₄Ti₃O₁₂, the elements' potentials have shifted from the bulk's by amounts that differ by 0.27 eV, and their mean places its edges.", "La₄Ti₃O₁₂'s bare levels, and so the dipole, are those of its partly filled plane, and may be far from a real surface's. So may the line-up, where the crystals hardly bond.", "The joined cell has rearranged, moving an atom of O in La₄Ti₃O₁₂ by 2.4 Å, and another search could end elsewhere.", "The crystals have begun to react or mix, and the values include that. These atoms have lost at least half of their shortest bonds to their own crystal, and are bonded to the other: 1 O of La₄Ti₃O₁₂ (from Ti to Al).", "Alone, the slab of AlAs has rearranged, moving an atom of Al by 1.4 Å. Its bare levels are that slab's, and the work is measured against it."]}, "run_times": ["structure search with the learned potential PET-MAD and D3 (151 atoms): 558 s on 16 vCPUs (AMD EPYC).", "r²SCAN+rVV10 potentials and edges of a bulk crystal in our DFT code, 2 runs (2 to 19 atoms): 4 to 8 s each on 16 vCPUs (AMD EPYC).", "HSE06 band edges of a bulk crystal in our DFT code (2 atoms): 6 s on 16 vCPUs (AMD EPYC).", "HSE06 band edges of a bulk crystal in our DFT code (19 atoms): 15 s on 60 vCPUs (AMD EPYC).", "r²SCAN+rVV10 relaxation of a slab in our DFT code, 7 runs (56 to 151 atoms): 56 to 728 s each on 16 vCPUs (AMD EPYC).", "r²SCAN+rVV10 single point of a slab in our DFT code, 7 runs (56 to 151 atoms): 18 to 169 s each on 16 vCPUs (AMD EPYC, Intel Xeon)."]}